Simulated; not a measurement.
{"series": "Adsorption of chlorinating gases on bare rutile SnO₂(110)", "what_changes": "the gas", "about": "These values are gathered from the members' own records, and the series may have further members that aren't given here. A pair of members is compared in the methods that have both. The methods disagree on it if two put it in opposite orders, each by more than any stated margin, and it's otherwise too close to tell if one is within that margin. Signs are counted likewise. A percentage is null where the mean size is within the margin. Agreement between methods doesn't show that they're right.", "quantities": [{"quantity": "adsorption energy, in eV", "methods_and_checks": ["Plane-wave PAW DFT, with one adsorbate in a periodic slab's cell. A learned potential proposed the poses, r²SCAN+rVV10 relaxed the best, and the other functionals took its lowest structure, which they relaxed again on metals and left as it was elsewhere, so another form may be lower in them. Each value is for the lowest structure found in which the adsorbate stays whole, counted from the clean slab and the free adsorbate, and is negative for binding. A member that reacted in every start, or in effect in its lowest structure, is missing. Reactions weren't searched for and no barrier was calculated, so a member with no remark on a lower product may be only metastable too. Members can also differ in their cell, as each one's coverage shows, and unlike surfaces in their slab's thickness and in how fully they're ended."], "members": [{"member": "Cl2", "note": "0.8 per nm²; Cl bonded to the surface's Sn at 2.73 Å; the search also met a lower product of a reaction, at -1.44 eV in r²SCAN+rVV10; its class is unchecked against measurements", "r²SCAN+rVV10": -0.87, "rev-vdW-DF2": -0.76, "RPBE-D3": -0.62, "HSE06-D3": -0.72, "ωB97M-V": -0.63}, {"member": "BCl3", "note": "0.8 per nm²; B bonded to the surface's O at 1.50 Å; the search also met a lower product of a reaction, at -3.21 eV in r²SCAN+rVV10; its class is unchecked against measurements", "r²SCAN+rVV10": -1.1, "rev-vdW-DF2": -0.79, "RPBE-D3": -0.49, "HSE06-D3": -1.19, "ωB97M-V": -1.2}], "agreement": {"margin": 0.05, "all methods": {"on_each_member's_sign": {"agree": 2, "disagree": 0}, "on_each_pair's_order": {"agree": 0, "disagree": 1}}, "rev-vdW-DF2 against r²SCAN+rVV10": {"on_each_member's_sign": {"agree": 2, "disagree": 0}, "on_each_pair's_order": {"agree": 0, "disagree": 0, "too_close_to_tell": 1}, "mean_difference": 0.21, "mean_absolute_difference_as_percent_of_the_mean_size": 21.3, "mean_absolute_difference_in_changes_between_members_as_percent_of_their_mean_size": 87.0}, "RPBE-D3 against r²SCAN+rVV10": {"on_each_member's_sign": {"agree": 2, "disagree": 0}, "on_each_pair's_order": {"agree": 0, "disagree": 1}, "mean_difference": 0.43, "mean_absolute_difference_as_percent_of_the_mean_size": 43.7, "mean_absolute_difference_in_changes_between_members_as_percent_of_their_mean_size": 156.5}, "HSE06-D3 against r²SCAN+rVV10": {"on_each_member's_sign": {"agree": 2, "disagree": 0}, "on_each_pair's_order": {"agree": 1, "disagree": 0}, "mean_difference": 0.03, "mean_absolute_difference_as_percent_of_the_mean_size": 12.2, "mean_absolute_difference_in_changes_between_members_as_percent_of_their_mean_size": 104.3}, "ωB97M-V against r²SCAN+rVV10": {"on_each_member's_sign": {"agree": 2, "disagree": 0}, "on_each_pair's_order": {"agree": 1, "disagree": 0}, "mean_difference": 0.07, "mean_absolute_difference_as_percent_of_the_mean_size": 17.3, "mean_absolute_difference_in_changes_between_members_as_percent_of_their_mean_size": 147.8}}}]}